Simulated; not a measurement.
{"formula": "Ba2AuO3", "space_group": "Cmcm", "property": "elastic stiffness", "method": {"name": "r²SCAN, from the stresses under strains of about 1% with the atoms relaxed, at 0 K", "program": "dft", "known_error": "In our tests of r²SCAN on semiconductors and insulators without moments, the bulk modulus was typically 6% from the measured one (167 crystals), and the shear modulus 4%, mostly too high (57)."}, "notes": ["The constants are the independent ones, in Voigt's notation, with x along a and y in the plane of a and b.", "The first three moduli are a polycrystal's, as Hill's means of Reuss's and Voigt's bounds, and they give the sound speeds and the Debye temperature. The hydrostatic bulk modulus is a single crystal's, in the limit of zero pressure. The minimum conductivity is Cahill's estimate of what vibrations alone would carry in the same solid fully disordered, at high temperature, and isn't the crystal's.", "An elastically stable crystal can still have unstable vibrations.", "The values leave out spin–orbit coupling.", "The remaining notes are on the crystal's structure and ground state.", "In our tests on compounds of Rh, Ir, Pd, Pt or Au with oxygen or a halogen, the gap in r²SCAN was typically 30 to 50% narrower than HSE06's, which may itself be too wide."], "values": {"bulk_modulus_GPa": 77.9, "shear_modulus_GPa": 34.9, "young_modulus_GPa": 91.0, "poisson_ratio": 0.31, "elastically_stable": true, "elastic_constants_GPa": {"C11": 208, "C12": 62.6, "C13": 57.4, "C22": 97.9, "C23": 50.7, "C33": 97.4, "C44": 41.3, "C55": 30.7, "C66": 33.0}, "density_g_per_cm3": 7.77, "hydrostatic_bulk_modulus_GPa": 72.9, "bulk_modulus_bounds_GPa": [72.9, 82.8], "shear_modulus_bounds_GPa": [33.2, 36.5], "universal_anisotropy_index": 0.64, "bulk_over_shear_modulus": 2.23, "young_moduli_along_x_y_z_GPa": [160, 65.4, 67.4], "linear_compressibilities_along_x_y_z_per_TPa": [1.2, 6.16, 6.36], "longitudinal_sound_speed_km_per_s": 4.0, "transverse_sound_speed_km_per_s": 2.12, "mean_sound_speed_km_per_s": 2.37, "debye_temperature_K": 266, "minimum_lattice_thermal_conductivity_W_per_m_K": 0.65}, "structure": {"cell": {"a": 13.078, "b": 5.909, "c": 11.496}, "sites": [["Ba", "8e", 0.3554, 0, 0], ["Ba", "8g", 0.1449, 0.0725, 0.25], ["Au", "4a", 0, 0, 0], ["Au", "4c", 0, 0.6187, 0.25], ["O", "8e", 0.1559, 0, 0], ["O", "8f", 0, 0.2635, 0.109], ["O", "8g", 0.1566, 0.6043, 0.25]], "relaxed_in": "r²SCAN", "starting_structure": "a guess, made by putting other elements into another crystal's structure, and relaxing or resizing it with learned potentials"}, "ground_state": {"method": "r²SCAN", "program": "dft", "energy_above_hull_meV_per_atom": 0, "magnetic_order": "none"}, "run_times": {"this_property": ["r²SCAN relaxation in a fixed cell for the elastic constants, 7 runs (24 atoms, 48 k-points): from 13 s (1 step) to 42 s (5 steps) on 16 vCPUs (AMD EPYC), summing to 3.1 min."]}}